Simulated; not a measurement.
{"title": "Diffusion of Li through TiSi₂, as an interstitial", "series": ["Guests in TiSi₂, between the sites", "Li in silicides, between the sites"], "method": "Plane-wave PAW DFT in our DFT code, in a neutral periodic cell of the ideal crystal, of fixed size, at 0 K, with no zero-point energy or spin–orbit coupling. The learned potential PET-OMat-S 1.0 proposed starting structures, and gives none of the values. r²SCAN relaxed them with quicker settings: a 2×2×2 k-mesh, a smearing of 0.2 eV, coarser grids, larger cores for a host's late metals, and plane waves that fade out around 390 eV. r²SCAN's energies are single points at those structures, on a 6×6×5 mesh (interpolated from a coarser one) with that cutoff at 390 eV and a search for lower electronic and magnetic states, and are extrapolated from a smearing of 0.1 eV to none. PBEsol, RPBE and optB86b-vdW gave single points on the coarse mesh, with spin only where r²SCAN has moments and with those structures stretched to each one's own lattice, and take r²SCAN's correction for the mesh.", "search": "The potential found 8 forms and tried 53 paths between them. r²SCAN then made 14 relaxations, screened the saddles that could matter by single points, and made 12 climbing-image elastic bands, from bent starts. No saddle's vibrations were calculated. The search lets the guest push out a host atom that stays near, but adds no other defect to the ideal crystal. This is diffusion through the perfect lattice, while in a real film grain boundaries are often much faster.", "definitions": "The migration barrier is the highest saddle of the lowest path found on which the guest can travel without end, over the defect's lowest form. The highest saddle over the guest's own element is the solution energy plus the barrier. The guest comes from body-centred cubic Li. A relaxation volume is by how much the defect would swell the crystal at a fixed shape (which the bulk modulus also assumes), and directions are on the conventional cell's three axes.", "known_errors": "Interstitials' barriers in compounds haven't been checked against measurements. In tests, a final mesh 1.6 times as dense moved 9 barriers by 0.01 eV on average (0.4% of their size, and 0.03 eV at most), and 21 vacancies' formation energies by 0.03 eV on average (1.4% of their size, and 0.13 eV at most). Cells of twice the size moved 14 barriers by 0.09 eV on average (3.0% of their size, and 0.39 eV at most), and 12 vacancies' formation energies by 0.07 eV on average (2.3% of their size, and 0.29 eV at most). VASP in our DFT code's place moved 7 barriers by 0.01 eV on average (0.3% of their size, and 0.02 eV at most), and 4 vacancies' formation energies by 0.01 eV on average (0.3% of their size, and 0.02 eV at most). The search can miss a lower path or form. Of 53 routes that a test searched again, twice as hard and with other potentials, 4 ended with a saddle or a resting form over 0.1 eV lower, and 2 with one that much higher, by up to 23% of the barrier. ", "host": {"name": "TiSi₂", "structure": "the C54 phase", "space_group": "Fddd (70)", "r²SCAN lattice constants, Å": [4.779, 8.227, 8.523], "r²SCAN bulk modulus, GPa": 151, "supercell": "96 sites, at least 11.85 Å from their images", "formation energy, eV per atom": {"r²SCAN": -0.53, "PBEsol": -0.67, "RPBE": -0.52, "optB86b-vdW": -0.55}, "r²SCAN mean Bader charges, e": {"Ti": 1.25, "Si": -0.62}, "r²SCAN chemical potentials, in eV from the pure elements'": {"Ti-rich": {"Ti": 0.0, "Si": -0.79}, "Si-rich": {"Ti": -1.59, "Si": 0.0}}}, "values": {"migration barrier, eV": {"r²SCAN": 0.39, "PBEsol": 0.5, "RPBE": 0.39, "optB86b-vdW": 0.42}, "solution energy, eV": {"r²SCAN": 2.46, "PBEsol": 2.47, "RPBE": 2.39, "optB86b-vdW": 2.33}, "highest saddle over the guest's own element, eV": {"r²SCAN": 2.84, "PBEsol": 2.97, "RPBE": 2.78, "optB86b-vdW": 2.76}, "directions": "That barrier is for travel along [1 1 0] or any equivalent.", "migration barrier in all three dimensions, eV": {"r²SCAN": 0.63, "PBEsol": 0.67, "RPBE": 0.61, "optB86b-vdW": 0.62}, "agreement": "r²SCAN, PBEsol, RPBE and optB86b-vdW put the migration barrier from 0.39 to 0.50 eV, a spread of 28% of r²SCAN's value."}, "rates": {"about": "Each is log₁₀ of a rate in s⁻¹, as ν exp(−E/kT) with that functional's energy. ν is 6.3 THz, the frequency in a sine-shaped well of the limiting hop's r²SCAN height, length and mass. That leaves out the entropy and the number of equivalent hops, which can add two or more decades, and an error of 0.1 eV is 0.75 decades at 400 °C.", "one interstitial's passages over the highest saddle": {"100 °C": {"r²SCAN": 7.6, "PBEsol": 6.0, "RPBE": 7.5, "optB86b-vdW": 7.1}, "400 °C": {"r²SCAN": 9.9, "PBEsol": 9.0, "RPBE": 9.9, "optB86b-vdW": 9.6}, "800 °C": {"r²SCAN": 11.0, "PBEsol": 10.4, "RPBE": 11.0, "optB86b-vdW": 10.8}}}, "the lowest form, in r²SCAN": {"form": "The guest lies off the sites, 1.65 Å from the nearest.", "guest's nearest atoms' distances, Å": {"Si": [2.04, 2.04, 2.13, 2.13], "Ti": [2.53, 2.53]}, "guest's Bader charge, e": 0.74, "guest's Bader volume, Å³": 2.3, "guest's moment, μB": 0.0, "relaxation volume, Å³": 12.7, "atoms around the guest (x y z from it, Å)": "Si -1.49 -0.87 1.09; Si 1.49 0.87 1.08; Si -0.09 1.60 -1.41; Si 0.09 -1.60 -1.41; Ti 1.19 -2.05 0.87; Ti -1.19 2.06 0.87; Ti -2.37 0.00 -1.24; Ti 2.37 0.01 -1.24; Ti 0.00 0.00 2.99"}, "the highest saddle, in r²SCAN": {"on a hop in which": "the guest moves 2.41 Å", "guest's nearest atoms' distances, Å": {"Si": [2.15, 2.17, 2.17, 2.34], "Ti": [2.47, 2.61, 2.69]}, "guest's Bader charge, e": 0.78, "guest's Bader volume, Å³": 2.6, "guest's moment, μB": 0.0, "relaxation volume, Å³": 15.5, "atoms around the guest (x y z from it, Å)": "Si 0.89 -1.54 1.21; Si 0.13 2.02 0.77; Si -1.35 -0.36 -1.66; Si 1.41 1.14 -1.48; Ti -2.34 0.43 0.67; Ti 1.36 -1.71 -1.43; Ti 2.57 0.37 0.69; Ti -1.06 2.38 -1.42; Si -1.03 1.04 2.79; Si -2.20 -2.34 0.67; Si 1.44 -0.12 2.97; Ti -1.05 -1.68 2.83; Si -1.05 -3.01 -1.43"}, "path": {"about": "Energies here are r²SCAN's with the quicker settings, over form A, which is the lowest with the final ones. These hops can be repeated without end, and each round advances the guest by 2.38 Å along [1 1 0] on average.", "forms": {"A": {"energy, eV": 0.0, "form": "The guest lies off the sites, 1.65 Å from the nearest."}}, "hops": [{"from": "A", "to": "A", "in which": "the guest moves 2.41 Å", "top, eV": 0.34}]}, "run_times": ["r²SCAN relaxation of the perfect supercell, in our DFT code (96 atoms): 31 s on 16 vCPUs (AMD EPYC).", "r²SCAN single points at the full cutoff, on the fine mesh with a search for lower electronic states, and on the coarse mesh, in our DFT code, 4 runs (96 to 97 atoms): 373 to 530 s each on 16 vCPUs (AMD EPYC).", "single points in PBEsol, RPBE, optB86b-vdW, in our DFT code, 2 runs (96 to 97 atoms): 50 to 285 s each on 8 vCPUs (AMD EPYC).", "relaxations of a reference crystal or molecule in each functional, in our DFT code, 8 runs (2 to 8 atoms): 5 to 85 s each on 8 vCPUs (AMD EPYC).", "a search for forms and paths with the learned potential PET-OMat-S 1.0, which only proposes structures (97 atoms): 434 s on 8 vCPUs (Intel Xeon).", "a stretch of the search for the lowest path, which is many r²SCAN relaxations and elastic bands, in our DFT code, 2 runs (97 atoms): 1,528 to 2,740 s each on 16 vCPUs (AMD EPYC)."]}